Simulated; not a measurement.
{"formula": "Bi2Ta3Se6", "space_group": "P6_3/mcm", "property": "plasma frequency and Fermi velocity", "method": {"name": "r²SCAN+rVV10", "program": "The DFT code and BoltzTraP2 26.3.1", "known_error": "In our tests on 28 metals, its plasma frequencies missed the measured ones by 13% in the median and were mostly too high, most of all in the magnets Fe and FeSn, at 1.7 and 2.6 times the measured."}, "caution": "Some of these results are doubtful; see the notes after them.", "structure": {"cell": {"a": 5.922, "c": 18.197}, "sites": [["Bi", "4d", "1/3", "2/3", 0], ["Ta", "6g", 0.3235, 0, 0.25], ["Se", "4e", 0, 0, 0.1552], ["Se", "8h", "1/3", "2/3", 0.1606]], "relaxed_in": "r²SCAN+rVV10", "starting_structure": "a guess, made by putting other elements into another crystal's structure, and relaxing or resizing it with learned potentials"}, "values": {"plasma_frequency_eV": null, "rms_fermi_velocity_1e5_m_per_s": null, "resistivity_times_mean_free_path_1e-16_ohm_m2": null}, "ground_state": {"method": "r²SCAN+rVV10", "program": "dft", "energy_above_hull_meV_per_atom": 25, "magnetic_order": "none"}, "notes_on_the_results": {"notes": ["The sums over the Fermi surface are at 300 K, without spin–orbit coupling. The plasma frequency is Drude's, unscreened. All electrons are taken to have one mean free path λ, which isn't calculated. Correlations that make electrons heavier are left out. The figures below failed a check, so they are only a guide, and aren't given as values.", "The plasma frequency is 2.37 eV in the ab plane and 2.44 along c, with a root mean square of 2.39. The root-mean-square velocity is 4.02 × 10⁵ m/s. On their own k-mesh, these sums have 0.34 states per eV and atom at the Fermi level.", "The resistivity times λ is 32.0 × 10⁻¹⁶ Ω m² in the ab plane and 52.8 along c, with a harmonic mean of 36.9.", "These figures aren't settled: between the two densest k-meshes that were used, the lowest, the middle and the highest plasma frequency differ by 0.00, 0.00 and 0.53 eV, and their root mean square by 7%.", "A check of the slopes at some points suggests that the interpolation makes the plasma frequency about 4% too high."]}, "run_times": {"this_property": ["r²SCAN+rVV10 single point with band energies, 30 runs (22 atoms, 147 k-points): from 24 s (bands at 20 k-points) to 5.6 min (bands at 962 k-points) on 16 vCPUs, summing to 90 min.", "BoltzTraP2, band interpolation and Boltzmann transport, 6 runs (22 atoms, 8 bands): from 3 s (48 irreducible k-points) to 24 s (1,472 irreducible k-points) on 4 vCPUs (AMD EPYC), summing to 47 s.", "BoltzTraP2, band interpolation and Boltzmann transport, 2 runs (22 atoms, 8 bands): 95 s (3,993 irreducible k-points) and 13 min (11,536 irreducible k-points) on 32 vCPUs.", "Together these used 32 vCPU-hours."]}}